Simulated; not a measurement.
{"formula": "FrK4Br5", "space_group": "Immm", "property": "orbital make-up of the electronic states", "method": {"name": "r²SCAN+rVV10, with Löwdin's projections of the states", "program": "our DFT code", "known_error": "In our tests on 61 crystals, our DFT code and VASP agreed within 0.05 eV on a centre and 1 point on a share nine times in ten, but another choice of orbitals often changes a share by 10 to 60% of itself, and typically moves a centre by 0.1 eV, or by 0.3 for an early metal's d and 0.7 for a metal's p."}, "notes": ["Our DFT code projects the states on free atoms' orbitals, made orthogonal by Löwdin's method, and our own script averages over energy, so counts and shares are approximate.", "A shell's centre is the mean energy of the middle 80% of its filled states, over all its element's atoms, and its marks are the means around their 10% and 90% points. Its count includes its share of the bonds, so a formally empty shell has one too.", "Energies are from the valence-band top, and states are counted down to −17 eV. A shell may have gaps between its marks, so its centre is a mean and needn't be a level. Weight in a distant band can pull a mark far out, and the centre too.", "The shares of the highest filled and the lowest empty state are means over any states that are degenerate with them. Those within 0.3 eV can differ, since a flatter band nearby can outweigh that state.", "These states are calculated without spin–orbit coupling, which would split Br 4p.", "The remaining notes are on the crystal's structure and ground state.", "Nearly all the compounds of Fr from which the hull is built are copies of like elements' compounds, so a missing competing phase is likelier than usual.", "The gap of a halide in r²SCAN+rVV10 is typically 25 to 35% too narrow, by our tests.", "With spin–orbit coupling a gap in r²SCAN+rVV10 is usually too narrow, so it needn't be nearer the real one than the gap without."], "caution": "Some of these results are doubtful; see the notes after them.", "values": {"filled_shells": {"K 3p": {"electrons_per_atom": 6.0, "centre_eV": -11.75, "lower_mark_eV": -12.0, "upper_mark_eV": -11.5}, "Br 4p": {"electrons_per_atom": 5.8, "centre_eV": -0.63, "lower_mark_eV": -1.1, "upper_mark_eV": -0.3}}, "shares_within_0.3_eV_of_the_valence_band_top_percent": {"Br 4p": 95, "the rest": 5}, "shares_within_0.3_eV_of_the_conduction_band_bottom_percent": {"Br 4p": 2, "the rest": 98}, "shares_of_the_highest_filled_state_percent": {"Br 4p": 89, "the rest": 11}, "shares_of_the_lowest_empty_state_percent": {"the rest": 100}}, "structure": {"cell": {"a": 4.698, "b": 6.815, "c": 23.902}, "sites": [["Fr", "2a", 0, 0, 0], ["K", "4i", 0, 0, 0.2068], ["K", "4i", 0, 0, 0.3975], ["Br", "2d", 0.5, 0, 0.5], ["Br", "4j", 0.5, 0, 0.1142], ["Br", "4j", 0.5, 0, 0.3025]], "relaxed_in": "r²SCAN+rVV10", "starting_structure": "a guess, made by putting other elements into another crystal's structure, with its cell estimated from like compounds, by learned potentials and a fit to DFT's volumes"}, "ground_state": {"method": "r²SCAN+rVV10", "program": "our DFT code", "energy_above_hull_meV_per_atom": 35, "magnetic_order": "none"}, "notes_on_the_results": {"notes": ["The highest energy at which K 3p holds most of the states is −11.48 eV, and the next band begins 5.90 eV above that.", "The rest of the states lies in shells that aren't named, such as most elements' outer s, or in no orbital, as between the atoms. At the conduction-band bottom it is so large that the named shells are a poor description. Most metals' empty p shells aren't projected on, so their neighbours' counts and shares take in part of that weight."]}, "run_times": {"this_property": ["Our DFT code, r²SCAN+rVV10 single point with density of states (10 atoms, 6×6×6 k-mesh, 12×12×12 k-mesh for the density of states): 76 s on 16 vCPUs (Intel Xeon)."]}}